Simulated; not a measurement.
{"formula": "K2RhTe3O12", "space_group": "R-3m", "property": "orbital make-up of the electronic states", "method": {"name": "r²SCAN, with Löwdin's projections of the states", "program": "our DFT code", "known_error": "In our tests on 61 crystals, our DFT code and VASP agreed within 0.05 eV on a centre and 1 point on a share nine times in ten, but another choice of orbitals often changes a share by 10 to 60% of itself, and typically moves a centre by 0.1 eV, or by 0.3 for an early metal's d and 0.7 for a metal's p."}, "notes": ["Our DFT code projects the states on free atoms' orbitals, made orthogonal by Löwdin's method, and our own script averages over energy, so counts and shares are approximate.", "A shell's centre is the mean energy of the middle 80% of its filled states, over all its element's atoms, and its marks are the means around their 10% and 90% points. Its count includes its share of the bonds, so a formally empty shell has one too.", "What a shell has below the lowest energy that is counted, as in the 2s bands of N, O and F, is left out, so its count can be short.", "Energies are from the valence-band top, and states are counted down to −12 eV, or −17 for K 3p and Te 5s. A shell may have gaps between its marks, so its centre is a mean and needn't be a level. Weight in a distant band can pull a mark far out, and the centre too.", "The shares of the highest filled and the lowest empty state are means over any states that are degenerate with them. Those within 0.3 eV can differ, since a flatter band nearby can outweigh that state.", "The rest of the states lies in shells that aren't named, such as most elements' outer s, or in no orbital, as between the atoms. Most metals' empty p shells aren't projected on, so their neighbours' counts and shares take in part of that weight.", "These states are calculated without spin–orbit coupling, which would split Te 5p.", "The remaining notes are on the crystal's structure and ground state.", "The magnetic orders were compared without spin–orbit coupling, which is strong on Rh, and can change which is lowest.", "r²SCAN can choose the wrong magnetic order, or give one to a crystal that really has none."], "caution": "The crystal's structure or ground state is in some doubt; see the notes after the results.", "values": {"filled_shells": {"K 3p": {"electrons_per_atom": 6.0, "centre_eV": -12.6, "lower_mark_eV": -12.7, "upper_mark_eV": -12.5}, "Rh 4d": {"electrons_per_atom": 6.9, "centre_eV": -3.4, "lower_mark_eV": -6.9, "upper_mark_eV": -0.5}, "Te 5s": {"electrons_per_atom": 0.7, "centre_eV": -10.94, "lower_mark_eV": -12.4, "upper_mark_eV": -5.7}, "Te 5p": {"electrons_per_atom": 1.2, "centre_eV": -6.9, "lower_mark_eV": -9.2, "upper_mark_eV": -3.7}, "O 2p": {"electrons_per_atom": 4.9, "centre_eV": -3.66, "lower_mark_eV": -7.3, "upper_mark_eV": -1.7}}, "shares_within_0.3_eV_of_the_valence_band_top_percent": {"O 2p": 49, "Rh 4d": 47, "Te 5p": 1, "Te 5s": 1, "the rest": 2}, "shares_within_0.3_eV_of_the_conduction_band_bottom_percent": {"Rh 4d": 54, "O 2p": 42, "Te 5p": 1, "the rest": 3}, "shares_of_the_highest_filled_state_percent": {"O 2p": 52, "Rh 4d": 46, "the rest": 2}, "shares_of_the_lowest_empty_state_percent": {"Rh 4d": 57, "O 2p": 38, "Te 5p": 2, "the rest": 2}}, "structure": {"cell": {"a": 7.205, "c": 17.073}, "sites": [["K", "6c", 0, 0, 0.3705], ["Rh", "3a", 0, 0, 0], ["Te", "9d", 0.5, 0, 0.5], ["O", "18h", 0.1314, 0.8686, 0.1904], ["O", "18h", 0.1362, 0.8638, 0.9415]], "relaxed_in": "r²SCAN", "starting_structure": "a guess, made by putting other elements into another crystal's structure, and relaxing or resizing it with learned potentials"}, "ground_state": {"method": "r²SCAN", "program": "our DFT code", "energy_above_hull_meV_per_atom": 0, "magnetic_order": "antiferromagnetic"}, "notes_on_the_results": {"notes": ["The highest energy at which K 3p holds most of the states is −12.52 eV, and the next band begins 0.05 eV above that.", "The remaining notes are on the crystal's structure and ground state.", "A distortion to a lower symmetry strains the crystal by up to 0.3% and shifts atoms by up to 0.10 Å, which is averaged out in the structure that is given.", "The ground state's band edges weren't searched for again with spin–orbit coupling, so its gap with that may be too wide.", "Without a U, the gap in r²SCAN of a compound with moments on an open d shell can be several times too narrow."]}, "run_times": {"this_property": ["Our DFT code, r²SCAN single point with density of states (36 atoms, 5×5×5 k-mesh, 10×10×10 k-mesh for the density of states, spin-polarised): 6.5 min on 16 vCPUs (AMD EPYC)."]}}